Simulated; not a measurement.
{"series": "Adsorption of pyridine on bare TiO₂ and SrTiO₃", "what_changes": "the form and face", "about": "These values are gathered from the members' own records, and the series may have further members that aren't given here. A pair of members is compared in the methods that have both. The methods disagree on it if two put it in opposite orders, each by more than any stated margin, and it's otherwise too close to tell if one is within that margin. Signs are counted likewise. A percentage is null where the mean size is within the margin. Agreement between methods doesn't show that they're right.", "quantities": [{"quantity": "adsorption energy, in eV", "methods_and_checks": ["Plane-wave PAW DFT, with one adsorbate in a periodic slab's cell. A learned potential proposed the poses, r²SCAN+rVV10 relaxed the best, and the other functionals took its lowest structure, which they relaxed again on metals and left as it was elsewhere, so another form may be lower in them. Each value is for the lowest structure found in which the adsorbate stays whole, counted from the clean slab and the free adsorbate, and is negative for binding. A member that reacted in every start, or in effect in its lowest structure, is missing. Reactions weren't searched for and no barrier was calculated, so a member with no remark on a lower product may be only metastable too. Members can also differ in their cell, as each one's coverage shows, and unlike surfaces in their slab's thickness and in how fully they're ended."], "members": [{"member": "bare rutile TiO₂(110)", "note": "0.9 per nm²; N bonded to the surface's Ti at 2.27 Å", "r²SCAN+rVV10": -1.52, "rev-vdW-DF2": -1.35, "RPBE-D3": -1.35, "HSE06-D3": -1.6, "ωB97M-V": -1.57}, {"member": "bare anatase TiO₂(101)", "note": "0.9 per nm²; N bonded to the surface's Ti at 2.27 Å", "r²SCAN+rVV10": -1.35, "rev-vdW-DF2": -1.19, "RPBE-D3": -1.14, "HSE06-D3": -1.43, "ωB97M-V": -1.38}, {"member": "bare anatase TiO₂(001)", "note": "0.8 per nm²; N bonded to the surface's Ti at 2.15 Å, with 1 Ti–O bond of the slab opened; counted from a metastable form of the clean slab", "r²SCAN+rVV10": -1.55, "rev-vdW-DF2": -1.39, "RPBE-D3": -1.41, "HSE06-D3": -1.74, "ωB97M-V": -1.61}, {"member": "bare tetragonal SrTiO₃(001), TiO₂-ended", "note": "0.8 per nm²; N bonded to the surface's Ti at 2.20 Å", "r²SCAN+rVV10": -1.4, "rev-vdW-DF2": -1.26, "RPBE-D3": -1.22, "HSE06-D3": -1.5, "ωB97M-V": -1.45}, {"member": "bare tetragonal SrTiO₃(001), SrO-ended", "note": "0.8 per nm²; N bonded to the surface's Sr at 2.78 Å", "r²SCAN+rVV10": -0.74, "rev-vdW-DF2": -0.64, "RPBE-D3": -0.66, "HSE06-D3": -0.88, "ωB97M-V": -0.77}], "agreement": {"margin": 0.05, "all methods": {"on_each_member's_sign": {"agree": 5, "disagree": 0}, "on_each_pair's_order": {"agree": 8, "disagree": 0, "too_close_to_tell": 2}}, "rev-vdW-DF2 against r²SCAN+rVV10": {"on_each_member's_sign": {"agree": 5, "disagree": 0}, "on_each_pair's_order": {"agree": 8, "disagree": 0, "too_close_to_tell": 2}, "mean_difference": 0.146, "mean_absolute_difference_as_percent_of_the_mean_size": 11.1, "mean_absolute_difference_in_changes_between_members_as_percent_of_their_mean_size": 8.9}, "RPBE-D3 against r²SCAN+rVV10": {"on_each_member's_sign": {"agree": 5, "disagree": 0}, "on_each_pair's_order": {"agree": 8, "disagree": 0, "too_close_to_tell": 2}, "mean_difference": 0.156, "mean_absolute_difference_as_percent_of_the_mean_size": 11.9, "mean_absolute_difference_in_changes_between_members_as_percent_of_their_mean_size": 16.8}, "HSE06-D3 against r²SCAN+rVV10": {"on_each_member's_sign": {"agree": 5, "disagree": 0}, "on_each_pair's_order": {"agree": 8, "disagree": 0, "too_close_to_tell": 2}, "mean_difference": -0.118, "mean_absolute_difference_as_percent_of_the_mean_size": 9.0, "mean_absolute_difference_in_changes_between_members_as_percent_of_their_mean_size": 15.6}, "ωB97M-V against r²SCAN+rVV10": {"on_each_member's_sign": {"agree": 5, "disagree": 0}, "on_each_pair's_order": {"agree": 8, "disagree": 0, "too_close_to_tell": 2}, "mean_difference": -0.044, "mean_absolute_difference_as_percent_of_the_mean_size": 3.4, "mean_absolute_difference_in_changes_between_members_as_percent_of_their_mean_size": 4.5}}}]}